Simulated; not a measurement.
{"material": "amorphous Si₆₃Sc₂₉Al₈ oxynitride with 17% N", "family": "silicate, aluminate and oxynitride glasses", "design": {"Al": 8, "Mg": 0, "Sr": 0, "La": 0, "Y": 0, "Sc": 29, "Ta": 0, "Ti": 0, "nitrogen": 17}, "nominal_atomic_percent": {"Si": 23.57, "Sc": 10.85, "Al": 2.99, "O": 51.95, "N": 10.64}, "method": "One small cell of this glass, which a learned potential quenched from the melt. r²SCAN in the DFT code relaxed the atoms without spin, in a cell whose volume the potential had set, and HSE06 was run on the result. A gap lies between a cell's highest filled and lowest empty levels at Γ, so tail and defect states count. The formation energy is from the elements' crystals and O₂ and N₂ molecules, with no correction. The quench is many orders of magnitude faster than any real melt's, and the glass has no hydrogen or pores, so a deposited film may be denser or lighter. This composition may crystallise, unmix or lose nitrogen when it is really melted.", "check_against_measurements": "None of these values has been checked against measurements.", "atoms_in_the_cell": {"Al": 3, "N": 8, "O": 42, "Sc": 9, "Si": 18}, "shows_crystalline_order": false, "formation_energy_ev_per_atom": -2.816, "r2scan_gap_ev": 3.744, "hse06_gap_ev": 4.95, "relaxation": {"converged": true, "steps": 6, "energy_change_ev": -0.125, "largest_force_left_ev_per_angstrom": 0.028}, "structure_from_the_learned_potential": {"cubic_cell_side_angstrom": 10.112, "positions_angstrom": {"Al": [[1.675, 1.273, 4.834], [7.485, 9.577, 7.981], [4.413, 0.28, 3.909]], "N": [[6.431, 1.077, 7.71], [8.044, 2.576, 9.497], [6.344, 3.211, 5.745], [0.649, 6.634, 3.785], [2.726, 3.762, 9.801], [0.848, 8.457, 1.845], [1.767, 6.246, 0.091], [5.099, 2.059, 0.015]], "O": [[3.083, 1.228, 8.446], [4.677, 1.515, 2.756], [3.668, 3.705, 4.27], [9.245, 5.786, 5.902], [7.724, 5.334, 1.033], [1.107, 2.229, 3.471], [4.845, 3.973, 1.832], [9.095, 4.005, 3.549], [2.532, 1.293, 0.837], [5.906, 3.766, 8.345], [5.148, 6.547, 9.199], [8.384, 7.435, 2.503], [9.591, 1.278, 1.275], [8.187, 9.899, 9.544], [0.007, 1.551, 8.757], [0.407, 0.584, 5.85], [6.995, 2.427, 1.973], [2.943, 5.378, 2.546], [6.149, 5.769, 6.785], [3.233, 7.6, 4.6], [2.609, 0.125, 3.852], [1.589, 4.763, 5.366], [3.936, 4.373, 6.743], [5.422, 5.73, 3.718], [5.335, 8.997, 3.467], [4.351, 7.298, 1.427], [9.327, 7.258, 10.104], [4.673, 9.157, 9.512], [1.374, 7.195, 6.425], [5.084, 0.695, 5.548], [9.398, 9.123, 4.134], [7.797, 0.904, 5.243], [6.26, 8.356, 7.589], [0.131, 4.259, 8.84], [1.161, 8.878, 9.251], [6.732, 7.786, 0.742], [8.997, 3.096, 6.828], [2.394, 2.302, 6.029], [8.743, 9.219, 6.845], [3.965, 7.241, 7.076], [0.44, 4.132, 1.275], [2.789, 9.407, 6.658]], "Sc": [[3.726, 5.391, 0.413], [1.347, 0.149, 7.895], [6.096, 7.437, 2.939], [8.245, 4.165, 5.345], [0.969, 4.234, 3.229], [8.506, 3.564, 1.637], [4.497, 10.062, 7.697], [2.524, 7.39, 2.802], [1.284, 0.653, 2.085]], "Si": [[4.31, 4.709, 3.204], [8.119, 6.862, 0.943], [9.077, 10.004, 5.489], [0.815, 7.694, 0.2], [9.872, 7.916, 3.11], [2.828, 7.863, 6.115], [9.338, 3.027, 8.356], [6.362, 2.335, 8.966], [3.315, 2.14, 9.818], [1.234, 4.596, 10.013], [5.566, 4.217, 6.827], [5.193, 7.87, 0.138], [8.945, 1.121, 9.948], [6.44, 1.536, 5.983], [5.44, 2.378, 1.685], [5.446, 6.968, 7.591], [0.6, 6.162, 5.428], [2.884, 3.773, 5.701]]}}, "structure_relaxed_by_dft": {"cubic_cell_side_angstrom": 10.112, "positions_angstrom": {"Al": [[1.694, 1.281, 4.833], [7.487, 9.577, 7.979], [4.427, 0.274, 3.92]], "N": [[6.428, 1.076, 7.712], [8.045, 2.567, 9.502], [6.361, 3.223, 5.72], [0.649, 6.663, 3.804], [2.724, 3.756, 9.802], [0.846, 8.454, 1.844], [1.76, 6.249, 0.075], [5.108, 2.061, 0.037]], "O": [[3.108, 1.229, 8.448], [4.704, 1.513, 2.773], [3.682, 3.699, 4.277], [9.236, 5.741, 5.883], [7.683, 5.349, 1.002], [1.121, 2.223, 3.465], [4.841, 3.975, 1.849], [9.11, 4.02, 3.508], [2.549, 1.294, 0.842], [5.893, 3.737, 8.333], [5.14, 6.563, 9.214], [8.383, 7.406, 2.496], [9.595, 1.259, 1.285], [8.182, 9.892, 9.543], [0.017, 1.541, 8.777], [0.407, 0.583, 5.828], [7.01, 2.456, 2.003], [2.924, 5.372, 2.54], [6.15, 5.754, 6.806], [3.194, 7.62, 4.627], [2.626, 0.138, 3.849], [1.577, 4.75, 5.346], [3.935, 4.371, 6.754], [5.38, 5.778, 3.706], [5.391, 8.999, 3.524], [4.362, 7.331, 1.432], [9.331, 7.247, 10.097], [4.701, 9.188, 9.525], [1.36, 7.163, 6.459], [5.077, 0.701, 5.568], [9.378, 9.122, 4.134], [7.791, 0.918, 5.227], [6.273, 8.344, 7.593], [0.137, 4.258, 8.802], [1.152, 8.885, 9.245], [6.734, 7.814, 0.736], [9.02, 3.018, 6.819], [2.384, 2.318, 6.034], [8.753, 9.242, 6.848], [3.975, 7.255, 7.079], [0.423, 4.14, 1.24], [2.769, 9.4, 6.688]], "Sc": [[3.703, 5.389, 0.41], [1.331, 0.15, 7.888], [6.087, 7.449, 2.904], [8.312, 4.093, 5.328], [0.958, 4.211, 3.17], [8.49, 3.599, 1.597], [4.497, 10.059, 7.701], [2.502, 7.377, 2.849], [1.286, 0.668, 2.083]], "Si": [[4.299, 4.723, 3.207], [8.105, 6.87, 0.93], [9.07, 10.018, 5.481], [0.807, 7.707, 0.203], [9.859, 7.922, 3.104], [2.799, 7.855, 6.146], [9.346, 3.0, 8.351], [6.367, 2.323, 8.975], [3.336, 2.136, 9.828], [1.228, 4.602, 9.985], [5.568, 4.207, 6.817], [5.195, 7.889, 0.141], [8.946, 1.108, 9.961], [6.442, 1.545, 5.982], [5.457, 2.389, 1.705], [5.449, 6.961, 7.608], [0.594, 6.145, 5.436], [2.881, 3.784, 5.691]]}}, "run_times": ["a learned potential's quench at 7 K/ps in LAMMPS, 4 melts to a run, 4 runs (398 to 401 atoms): 4,934 to 5,042 s each on 4 vCPUs (AMD EPYC).", "a learned potential's quench of 6 small cells in LAMMPS (80 atoms): 306 s on 4 vCPUs (AMD EPYC).", "r²SCAN relaxation, 6 runs (78 to 80 atoms): 20 to 70 s each on 16 vCPUs (AMD EPYC, Intel Xeon).", "r²SCAN single point, 6 runs (78 to 80 atoms): 6 to 14 s each on 16 vCPUs (AMD EPYC, Intel Xeon).", "HSE06 single point, 6 runs (78 to 80 atoms): 14 to 27 s each on 16 vCPUs (AMD EPYC, Intel Xeon)."]}